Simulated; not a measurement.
{"material": "Pnma PtGe(001) on I4/mmm Pr₂O₂Te(101)", "family": "metals on semiconductors and insulators", "design": {"substrate": "Pr2O2Te", "film": "PtGe", "fit": 1}, "method": "One abrupt interface between two stoichiometric slabs in vacuum, at 0 K, with the film strained to the substrate. Indices are on the axes of each space group's standard setting. Each crystal was relaxed beforehand in r²SCAN+rVV10 in VASP. The learned potential PET-MAD ranked its faces and endings, and with D3 chose the arrangement, and but for magnetic metals and some other magnets set the film's thinning and inner displacements and each slab's far face, which DFT holds as they are. r²SCAN+rVV10 in our DFT code (PAW, 480 eV, dipole correction) relaxed up to 6 Å on each side of the interface, and the same atoms of each slab alone, for up to three pairs of endings. The values are those of the pair with the highest work of separation less the cost of its two cuts, which is the potential's less what the bare slabs gain in DFT. Band edges are those of the unstrained bulk crystals in HSE06, plus any spin–orbit shift from r²SCAN in VASP, lined up by the atoms' potentials in each slab's middle, and followed to the interface along any field there.", "check_against_measurements": {"summary": "The barriers were compared with published measurements on 249 pairs, whatever face was measured and with a pair's two barriers related by its measured gap, and were 0.45 eV off for electrons and 0.53 for holes (root mean square), with the largest misses on wide gaps. Their differences between two substrates under one metal beat predicting none, though for electrons only narrowly without the gaps of over 5 eV, but those between two metals on one substrate didn't: they were 0.44 eV off against 0.38, though 70% of those measured at 0.2 eV or more had the right sign. The works were compared with those of 62 pairs, mostly from liquid drops on ceramics or glass and then raised by 28% (the median by which the solid metals' calculated surface energies exceed their liquids' measured surface tensions), and were 0.76 J/m² too high on average, most of all on nitrides, SiC and diamond, and their differences were worse than predicting none (1.04 against 0.54 J/m²). The dipole is unchecked. Where two metals' barriers were calculated to differ by 0.65 eV or more, the measured difference was typically a third of that, so a ranking of metals is the calculation's, and may not hold in real contacts. The 25 electron barriers that were calculated at 0.6 eV or less, with 1.5 eV or more for holes, were 0.5 eV too low on average. About a fifth of the library was added after this comparison: most of its magnets, ordered alloys and semimetals, every crystal of over 24 atoms, and those with Pr, Nd or a noble gas. Eleven electron barriers with those metals, seven of them Cr's, were then 0.77 eV off, or 0.43 without Cr on BN, which was 2.2 eV too low. Three more were stopped unfinished.", "properties": {"electron barrier": {"bar": "missed, with an error in a change of substrate of 0.63 eV, against a bar of 0.40 and 1.31 for predicting no change", "least_change_taken_as_resolved": "0.65 eV"}, "hole barrier": {"bar": "missed, with an error in a change of substrate of 0.80 eV, against a bar of 0.40 and 1.71 for predicting no change", "least_change_taken_as_resolved": "0.8 eV"}}, "failed": {"a barrier's change between two metals on one substrate": "an error of 0.44 eV, against a bar of 0.40 and 0.38 for predicting no change", "work of separation": "an error in a change of 1.04 J/m², against a bar of 0.45 and 0.54 for predicting no change"}}, "known_limit": "Against measurements of liquid metals on crystals with a gap, this method's works of separation did worse than predicting no change. They are those of ideal, clean faces, and can be many times the measured ones, above all on diamond, SiC and nitrides.", "warnings": ["The 4f electrons of Pr are held in the core, as for a trivalent atom, by pslibrary's PAW files with an added f projector that was set by agreement with VASP.", "In real Pr₂O₂Te, 4f levels can lie inside this gap, which may then be narrower, and neither code has them.", "Nothing tests how far the two crystals would react in time, or whether this interface could be grown. Other faces, endings or oxygen contents can give very different values."], "substrate": {"formula": "Pr2O2Te", "space_group": "I4/mmm", "lattice_lengths_A": [4.078, 4.078, 12.969], "face": "(101)", "cells_in_the_ending": 1, "outer_planes_before_relaxing": "Pr, O at 0.4 Å, Te at 1.3 Å, O at 2.3 Å", "on_the_relaxed_bare_face": "each element's outermost atom lies at a depth of 0.0 Å for Pr, 0.1 Å for O and 1.1 Å for Te", "hse06_gap_eV": 2.25, "r2scan_rvv10_gap_without_spin_orbit_coupling_eV": 2.06, "spin_orbit_coupling_included": true, "bare_ionisation_energy_eV": 3.15, "bare_electron_affinity_eV": 0.9}, "film": {"formula": "PtGe", "space_group": "Pnma", "lattice_lengths_A": [5.757, 3.713, 6.092], "face": "(001)", "cells_in_the_ending": 1, "outer_planes_before_relaxing": "Ge, Pt at 0.6 Å, Pt at 1.3 Å, Ge at 2.0 Å", "on_the_relaxed_bare_face": "each element's outermost atom lies at a depth of 0.0 Å for Ge and 1.1 Å for Pt", "note": "The lattice lengths are the unstrained crystal's, and the bare levels the strained film's.", "bare_work_function_eV": 4.81}, "fit": "4 cells of PtGe(001) on 3 of Pr₂O₂Te(101), with [010] along [1-1-1], in 83.2 Å² and 139 atoms; the film is strained by +1.8% and −4.4% in the plane and +1.5% along its normal", "values": {"electron_barrier_eV": 1.62, "hole_barrier_eV": 0.63, "work_of_separation_J_per_m2": 0.92, "shortest_distance_across_A": 1.83, "interface_dipole_eV": 2.29}, "standard_errors": {}, "definitions": {"electron_barrier_eV": "The substrate's conduction edge less the Fermi level.", "hole_barrier_eV": "The Fermi level less the substrate's valence edge.", "work_of_separation_J_per_m2": "The energy to part the interface into two relaxed slabs, with the film still strained.", "shortest_distance_across_A": "The shortest distance between an atom of the substrate and one of the film.", "interface_dipole_eV": "How far joining raises the film's levels against the substrate's, from where a common vacuum level puts them."}, "search": ["the learned potential PET-MAD, with D3's dispersion, relaxed 32 placings, and has a work of separation of 0.91 J/m² for this one", "Pr₂O₂Te ends, before relaxing and in one cell of its face, in Pr, O at 0.4 Å, Te at 1.3 Å, O at 2.3 Å", "PtGe ends, before relaxing and in one cell of its face, in Ge, Pt at 0.6 Å, Pt at 1.3 Å, Ge at 2.0 Å", "the potential has no spin, and was given La in place of Pr"], "other_endings": [], "bonding": "shortest distance across 1.83 Å (Ge–O, the film's atom first); contacts within 1.17 times their covalent radii and 0.7 Å of both atoms' shortest: Ge–O 1.2 per nm² at 1.83 Å, Ge–Te 1.2 per nm² at 2.82 Å, Ge–Pr 2.4 per nm² at 2.97–3.27 Å, Pt–Pr 4.8 per nm² at 3.13–3.67 Å", "structure": {"cell_A": [[2.039, 6.798, 0.0], [-12.235, 0.0, 0.0], [0.0, 0.0, 44.8]], "symbols": "Pr O Te O Pr Pr O Te O Pr Pr O Te O Pr Pr O Te O Pr Pr O Te O Pr Pr O Te O Pr Pr O Te O Pr Pr O Te O Pr Pr O Te O Pr Pr O Te O Pr Pr O Te O Pr Pr O Te O Pr Pr O Te O Pr Pr O Te O Pr Pr O Te O Pr Ge Pt Pt Ge Ge Pt Pt Ge Ge Pt Pt Ge Ge Pt Pt Ge Ge Pt Pt Ge Ge Pt Pt Ge Ge Pt Pt Ge Ge Pt Pt Ge Ge Pt Pt Ge Ge Pt Pt Ge Ge Pt Pt Ge Ge Pt Pt Ge Ge Pt Pt Ge Ge Pt Pt Ge Ge Pt Pt Ge Ge Pt Pt Ge", "substrate_atoms": 75, "positions_from_the_learned_potential_A": [[-8.16, 0.41, 6.66], [-6.12, 1.42, 6.8], [-8.16, 4.77, 7.73], [-8.16, 1.12, 8.77], [-6.12, 2.3, 9.03], [-6.12, 6.18, 10.41], [-6.12, 0.57, 10.72], [-8.16, 3.67, 11.71], [-6.12, 6.76, 12.68], [-6.12, 1.09, 13.04], [-6.12, 5.02, 14.28], [-8.16, 6.15, 14.63], [-8.16, 2.45, 15.6], [-6.12, 5.54, 16.57], [-8.16, 6.67, 16.93], [-6.12, 3.8, 18.17], [-8.16, 4.93, 18.52], [-8.16, 1.22, 19.49], [-6.12, 4.34, 20.5], [-8.17, 5.51, 20.81], [-6.11, 2.69, 22.23], [-8.09, 3.84, 22.49], [-8.09, 0.22, 23.61], [-6.09, 3.62, 24.82], [-8.41, 4.6, 24.68], [-4.08, 0.41, 6.66], [-2.04, 1.42, 6.8], [-4.08, 4.77, 7.73], [-4.08, 1.12, 8.77], [-2.04, 2.3, 9.03], [-2.04, 6.18, 10.41], [-2.04, 0.57, 10.72], [-4.08, 3.67, 11.71], [-2.04, 6.76, 12.68], [-2.04, 1.09, 13.04], [-2.04, 5.02, 14.28], [-4.08, 6.15, 14.63], [-4.08, 2.45, 15.6], [-2.04, 5.54, 16.57], [-4.08, 6.67, 16.93], [-2.04, 3.8, 18.17], [-4.08, 4.93, 18.52], [-4.08, 1.22, 19.49], [-2.07, 4.33, 20.46], [-4.06, 5.52, 20.81], [-2.08, 2.55, 22.07], [-4.14, 3.82, 22.44], [-4.04, 0.09, 23.38], [-2.07, 3.32, 24.21], [-3.84, 4.58, 24.66], [-0.0, 0.41, 6.66], [-10.2, 1.42, 6.8], [0.0, 4.77, 7.73], [0.0, 1.12, 8.77], [-10.2, 2.3, 9.03], [-10.2, 6.18, 10.41], [-10.2, 0.57, 10.72], [0.0, 3.67, 11.71], [-10.2, 6.76, 12.68], [-10.2, 1.09, 13.04], [-10.2, 5.02, 14.28], [0.0, 6.15, 14.63], [0.0, 2.45, 15.6], [-10.2, 5.54, 16.57], [0.0, 6.67, 16.93], [-10.2, 3.8, 18.17], [0.0, 4.93, 18.52], [0.0, 1.22, 19.49], [-10.16, 4.33, 20.47], [0.0, 5.47, 20.83], [-10.16, 2.58, 22.1], [0.0, 3.66, 22.29], [-0.07, 0.1, 23.41], [-10.18, 3.34, 24.26], [-0.02, 4.2, 24.56], [-10.11, 3.18, 38.14], [-2.35, 2.68, 37.38], [0.52, 1.81, 36.77], [-0.67, 4.03, 36.16], [-9.97, 1.29, 35.09], [1.04, 3.51, 34.38], [-8.38, 2.67, 33.71], [-0.53, 2.12, 33.01], [-10.12, 3.17, 31.98], [-2.27, 2.67, 31.41], [-11.63, 1.82, 30.57], [-0.79, 4.01, 29.93], [-10.01, 1.23, 28.69], [0.95, 3.78, 28.2], [-8.42, 2.83, 27.57], [-0.43, 2.1, 26.93], [-4.5, 1.48, 38.14], [-8.98, 0.98, 37.38], [-6.1, 0.11, 36.77], [-7.3, 2.33, 36.16], [-2.33, 6.39, 35.09], [-5.59, 1.81, 34.38], [-2.77, 0.97, 33.71], [-7.16, 0.42, 33.01], [-4.52, 1.49, 31.99], [-8.87, 0.92, 31.24], [-6.08, 0.1, 30.56], [-7.27, 2.3, 29.83], [-2.36, 6.43, 28.65], [-5.87, 1.47, 27.81], [-2.72, 1.36, 27.72], [-7.96, 0.62, 26.43], [-9.09, 6.58, 38.14], [-1.33, 6.08, 37.38], [1.54, 5.21, 36.77], [-1.69, 0.63, 36.16], [-8.95, 4.69, 35.09], [0.02, 0.11, 34.38], [-7.36, 6.07, 33.71], [0.49, 5.52, 33.01], [-9.09, 6.6, 31.97], [-1.3, 6.09, 31.28], [1.43, 5.26, 30.71], [-1.78, 0.75, 29.93], [-9.07, 4.69, 29.01], [-0.05, 0.03, 28.31], [-7.4, 5.75, 27.58], [-0.01, 5.86, 27.04], [-3.49, 4.88, 38.14], [-7.96, 4.38, 37.38], [-5.08, 3.51, 36.77], [-6.28, 5.72, 36.16], [-3.34, 2.99, 35.09], [-4.57, 5.21, 34.38], [-1.75, 4.37, 33.71], [-6.14, 3.82, 33.01], [-3.5, 4.89, 31.99], [-7.91, 4.36, 31.31], [-5.12, 3.52, 30.69], [-6.21, 5.68, 29.83], [-4.1, 3.22, 28.5], [-4.54, 5.51, 27.52], [-1.92, 4.15, 27.7], [-6.18, 3.66, 26.68]], "relaxed_positions_A": [[-8.16, 0.41, 6.66], [-6.12, 1.42, 6.8], [-8.16, 4.77, 7.73], [-8.16, 1.12, 8.77], [-6.12, 2.3, 9.03], [-6.12, 6.18, 10.41], [-6.12, 0.57, 10.72], [-8.16, 3.67, 11.71], [-6.12, 6.76, 12.68], [-6.12, 1.09, 13.04], [-6.12, 5.02, 14.28], [-8.16, 6.15, 14.63], [-8.16, 2.45, 15.6], [-6.12, 5.54, 16.57], [-8.16, 6.67, 16.93], [-6.12, 3.8, 18.17], [-8.16, 4.93, 18.52], [-8.16, 1.22, 19.49], [-6.11, 4.33, 20.49], [-8.17, 5.49, 20.78], [-6.09, 2.69, 22.19], [-8.07, 3.83, 22.47], [-8.07, 0.24, 23.56], [-6.09, 3.65, 24.82], [-8.39, 4.65, 24.61], [-4.08, 0.41, 6.66], [-2.04, 1.42, 6.8], [-4.08, 4.77, 7.73], [-4.08, 1.12, 8.77], [-2.04, 2.3, 9.03], [-2.04, 6.18, 10.41], [-2.04, 0.57, 10.72], [-4.08, 3.67, 11.71], [-2.04, 6.76, 12.68], [-2.04, 1.09, 13.04], [-2.04, 5.02, 14.28], [-4.08, 6.15, 14.63], [-4.08, 2.45, 15.6], [-2.04, 5.54, 16.57], [-4.08, 6.67, 16.93], [-2.04, 3.8, 18.17], [-4.08, 4.93, 18.52], [-4.08, 1.22, 19.49], [-2.07, 4.32, 20.46], [-4.05, 5.5, 20.79], [-2.08, 2.6, 22.12], [-4.13, 3.83, 22.47], [-4.04, 0.09, 23.3], [-2.04, 3.37, 24.31], [-3.83, 4.65, 24.63], [0.0, 0.41, 6.66], [-10.2, 1.42, 6.8], [0.0, 4.77, 7.73], [0.0, 1.12, 8.77], [-10.2, 2.3, 9.03], [-10.2, 6.18, 10.41], [-10.2, 0.57, 10.72], [0.0, 3.67, 11.71], [-10.2, 6.76, 12.68], [-10.2, 1.09, 13.04], [-10.2, 5.02, 14.28], [0.0, 6.15, 14.63], [0.0, 2.45, 15.6], [-10.2, 5.54, 16.57], [0.0, 6.67, 16.93], [-10.2, 3.8, 18.17], [0.0, 4.93, 18.52], [0.0, 1.22, 19.49], [-10.16, 4.31, 20.47], [0.0, 5.47, 20.8], [-10.15, 2.61, 22.12], [0.01, 3.68, 22.29], [-0.04, 0.11, 23.32], [-10.17, 3.37, 24.3], [0.01, 4.3, 24.5], [-10.13, 3.17, 38.12], [-2.37, 2.67, 37.36], [0.51, 1.8, 36.75], [-0.69, 4.02, 36.14], [-9.99, 1.28, 35.07], [1.02, 3.5, 34.36], [-8.4, 2.66, 33.69], [-0.55, 2.12, 32.99], [-10.13, 3.17, 31.95], [-2.27, 2.64, 31.37], [-11.62, 1.79, 30.54], [-0.8, 4.0, 29.95], [-10.08, 1.26, 28.61], [0.92, 3.73, 28.18], [-8.44, 2.8, 27.54], [-0.45, 2.07, 26.85], [-4.52, 1.47, 38.12], [-8.99, 0.97, 37.36], [-6.12, 0.1, 36.75], [-7.32, 2.32, 36.14], [-2.34, 6.38, 35.07], [-5.61, 1.8, 34.36], [-2.79, 0.96, 33.69], [-7.17, 0.42, 32.99], [-4.55, 1.49, 31.93], [-8.84, 0.97, 31.23], [-6.11, 0.04, 30.54], [-7.21, 2.26, 29.76], [-2.43, 6.38, 28.6], [-5.89, 1.42, 27.69], [-2.7, 1.32, 27.76], [-7.95, 0.59, 26.36], [-9.11, 6.57, 38.12], [-1.35, 6.07, 37.36], [1.53, 5.2, 36.75], [-1.71, 0.62, 36.14], [-8.97, 4.68, 35.07], [0.0, 0.1, 34.36], [-7.38, 6.06, 33.69], [0.47, 5.51, 32.99], [-9.08, 6.57, 31.93], [-1.3, 6.08, 31.28], [1.43, 5.23, 30.66], [-1.74, 0.71, 29.95], [-9.1, 4.66, 28.96], [-0.09, -0.01, 28.22], [-7.47, 5.8, 27.56], [-0.1, 5.8, 27.07], [-3.5, 4.87, 38.12], [-7.97, 4.37, 37.36], [-5.1, 3.5, 36.75], [-6.3, 5.72, 36.14], [-3.36, 2.98, 35.07], [-4.59, 5.2, 34.36], [-1.77, 4.36, 33.69], [-6.16, 3.81, 32.99], [-3.5, 4.87, 31.97], [-7.9, 4.31, 31.24], [-5.12, 3.56, 30.63], [-6.27, 5.72, 29.8], [-4.16, 3.16, 28.41], [-4.62, 5.49, 27.55], [-1.94, 4.06, 27.72], [-6.23, 3.67, 26.65]], "largest_force_eV_per_A": 0.077}, "run_times": ["structure search with the learned potential PET-MAD and D3 (139 atoms): 250 s on 16 vCPUs (AMD EPYC).", "r²SCAN+rVV10 potentials and edges of a bulk crystal in our DFT code (5 atoms): 6 s on 16 vCPUs (AMD EPYC).", "HSE06 band edges of a bulk crystal in our DFT code (5 atoms): 37 s on 16 vCPUs (Intel Xeon).", "r²SCAN+rVV10 relaxation of a slab in our DFT code, 3 runs (64 to 139 atoms): 280 to 1,976 s each on 16 vCPUs (AMD EPYC, Intel Xeon).", "r²SCAN+rVV10 single point of a slab in our DFT code (139 atoms): 518 s on 60 vCPUs (Intel Xeon).", "r²SCAN+rVV10 single point of a slab in our DFT code, 2 runs (64 to 75 atoms): 107 to 193 s each on 16 vCPUs (AMD EPYC, Intel Xeon)."]}